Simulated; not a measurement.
{"formula": "Sc20Si12C", "space_group": "P2/m", "property": "orbital make-up of the electronic states", "method": {"name": "r²SCAN, with Löwdin's projections of the states", "program": "our DFT code", "known_error": "In our tests on 61 crystals, our DFT code and VASP agreed within 0.05 eV on a centre and 1 point on a share nine times in ten, but another choice of orbitals often changes a share by 10 to 60% of itself, and typically moves a centre by 0.1 eV, or by 0.3 for an early metal's d and 0.7 for a metal's p."}, "notes": ["Our DFT code projects the states on free atoms' orbitals, made orthogonal by Löwdin's method, and our own script averages over energy, so counts and shares are approximate.", "A shell's centre is the mean energy of the middle 80% of its filled states, over all its element's atoms, and its marks are the means around their 10% and 90% points. Its count includes its share of the bonds, so a formally empty shell has one too.", "Energies are from the Fermi level, and states are counted down to −17 eV. A shell may have gaps between its marks, so its centre is a mean and needn't be a level. Weight in a distant band can pull a mark far out, and the centre too.", "Densities of states are of both spins, and are converged to about 5%, except beside narrow peaks and in dips. Those at the Fermi level are averaged over about 0.1 eV, so beside a steep edge they take in its tail.", "The rest of the states lies in shells that aren't named, such as most elements' outer s, or in no orbital, as between the atoms. Most metals' empty p shells aren't projected on, so their neighbours' counts and shares take in part of that weight.", "The d shell of Sc is wide enough to take in part of the neighbours' states, so its weight in the filled states and at the Fermi level can be too high."], "structure": {"cell": {"a": 5.85, "b": 13.668, "c": 7.895, "beta": 90.02}, "sites": [["Sc", "2i", 0, 0.3357, 0], ["Sc", "2j", 0.5, 0.3312, 0], ["Sc", "2k", 0, 0.1697, 0.5], ["Sc", "2l", 0.5, 0.1643, 0.5], ["Sc", "2m", 0.2268, 0, 0.7659], ["Sc", "2n", 0.2521, 0.5, 0.2577], ["Sc", "4o", 0.2269, 0.1174, 0.1178], ["Sc", "4o", 0.2518, 0.3794, 0.6202], ["Si", "2m", 0.2402, 0, 0.4001], ["Si", "2n", 0.2556, 0.5, 0.8946], ["Si", "4o", 0.2461, 0.1999, 0.8005], ["Si", "4o", 0.2525, 0.303, 0.3025], ["C", "1a", 0, 0, 0]], "relaxed_in": "r²SCAN", "starting_structure": "a guess, made by putting other elements into another crystal's structure, and relaxing or resizing it with learned potentials"}, "values": {"filled_shells": {"Sc 3d": {"electrons_per_atom": 1.8, "centre_eV": -1.79, "lower_mark_eV": null, "upper_mark_eV": -0.3}, "Si 3p": {"electrons_per_atom": 3.4, "centre_eV": -2.36, "lower_mark_eV": -4.1, "upper_mark_eV": -1.0}, "C 2p": {"electrons_per_atom": 3.4, "centre_eV": -2.45, "lower_mark_eV": -3.9, "upper_mark_eV": -1.2}}, "states_at_the_fermi_level_per_eV_per_atom": 0.54, "mean_states_per_eV_per_atom_in_ranges_from_the_fermi_level": {"−1.5 to 0 eV": 0.59, "−0.3 to 0 eV": 0.5, "0 to 0.3 eV": 0.54, "0 to 1.5 eV": 0.75}, "shares_at_the_fermi_level_percent": {"Sc 3d": 85, "Si 3p": 6, "C 2p": 1, "the rest": 9}, "states_at_the_fermi_level_per_eV_per_atom_of_its_element": {"Sc 3d": 0.75, "Si 3p": 0.084, "C 2p": 0.1}}, "ground_state": {"method": "r²SCAN", "program": "our DFT code", "energy_above_hull_meV_per_atom": 2, "magnetic_order": "none"}, "notes_on_the_results": {"notes": ["Part of Sc 3d lies far down, among the s bands, which pull its lower mark down to −5.5 eV, so that isn't given as a value.", "Within 1.5 eV of the Fermi level the density of states, per eV and atom and averaged over about 0.1 eV, is highest (1.14) at +1.15 eV. Within 1.5 eV of the Fermi level it is lowest (0.40) at −0.45 eV."]}, "run_times": {"this_property": ["Our DFT code, r²SCAN single point with density of states (33 atoms, 90 k-points, 495-point k-mesh for the density of states): 5.8 min on 16 vCPUs (Intel Xeon)."]}}